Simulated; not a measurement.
{"series": "Core-level shifts of the host's atoms around a guest on a site of Ga next to an interstitial H in zinc-blende GaP", "what_changes": "the guest and the charge, and with them at times the shape or the kind of site", "about": "These values are gathered from the members' own records, and the series may have further members that aren't given here. A pair of members is compared in the methods that have both. The methods disagree on it if two put it in opposite orders, each by more than any stated margin, and it's otherwise too close to tell if one is within that margin. Signs are counted likewise. A percentage is null where the mean size is within the margin. Agreement between methods doesn't show that they're right.", "quantities": [{"quantity": "the P 2p shift of any P that is bonded to H, or else of the defect's own P, or else of the one whose bonds it changes most, or if our count of bonds finds none, of the one within 5.5 Å that has the largest initial-state shift, against its own site in the perfect crystal (or, if it's on none, the mean of the sites), in eV", "methods_and_checks": ["Each is a ΔSCF shift in VASP, with a whole core hole, on r²SCAN's structure in a cell of 216 sites, and is positive for a higher binding energy. A small v is a vacancy. This method missed its lab check: r²SCAN's shifts of hosts' atoms were a mean 56% off those measured for the same bonds at surfaces, at interfaces and in films, mostly too large at charged defects and too small at neutral ones, and its shifts of guests were 89% off. That of Si–H in silicon had the wrong sign, and no metal's line was checked. In our tests on a few gas molecules, the frozen core of this PAW file for P made P 2p shifts about 8% larger than all-electron ΔSCF's in PySCF. With one k-point, atoms that should be alike beside a deep defect in silicon can differ in their places and shifts, and the most shifted of them is the one given. This host has shown the same error."], "members": [{"member": "Cd_Ga–H_i(0)", "note": "The P is on or near a site of its own, 1.4 Å from the nearest part of the defect, and has 1 H at 1.40 Å and 3 Ga at 2.36 Å. Another P shifts the other way, by -0.32 eV in r²SCAN.", "r²SCAN": 0.62, "HSE06": 0.63, "PBEsol": 0.51}, {"member": "Mg_Ga–H_i(0)", "note": "The P is on or near a site of its own, 1.4 Å from the nearest part of the defect, and has 1 H at 1.41 Å and 3 Ga at 2.37 to 2.38 Å. Another P shifts the other way, by -0.48 eV in r²SCAN.", "r²SCAN": 0.81, "HSE06": 0.81, "PBEsol": 0.69}, {"member": "Si_Ga–H_i(0)", "note": "The P is on or near a site of its own, 2.3 Å from the nearest part of the defect, and has 1 Si at 2.28 Å and 3 Ga at 2.37 to 2.38 Å.", "r²SCAN": 0.14, "HSE06": 0.15, "PBEsol": 0.13}, {"member": "Zn_Ga–H_i(0)", "note": "The P is on or near a site of its own, 1.4 Å from the nearest part of the defect, and has 1 H at 1.41 Å and 3 Ga at 2.36 Å.", "r²SCAN": 0.64, "HSE06": 0.66, "PBEsol": 0.53}], "agreement": {"margin": 0.1, "all methods": {"on_each_member's_sign": {"agree": 4, "disagree": 0}, "on_each_pair's_order": {"agree": 5, "disagree": 0, "too_close_to_tell": 1}}, "HSE06 against r²SCAN": {"on_each_member's_sign": {"agree": 4, "disagree": 0}, "on_each_pair's_order": {"agree": 5, "disagree": 0, "too_close_to_tell": 1}, "mean_difference": 0.01, "mean_absolute_difference_as_percent_of_the_mean_size": 1.8, "mean_absolute_difference_in_changes_between_members_as_percent_of_their_mean_size": 3.0}, "PBEsol against r²SCAN": {"on_each_member's_sign": {"agree": 4, "disagree": 0}, "on_each_pair's_order": {"agree": 5, "disagree": 0, "too_close_to_tell": 1}, "mean_difference": -0.0875, "mean_absolute_difference_as_percent_of_the_mean_size": 15.8, "mean_absolute_difference_in_changes_between_members_as_percent_of_their_mean_size": 16.3}}}]}